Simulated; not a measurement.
{"film": "amorphous InGaZnO₄", "defect": "a doubly ionised oxygen vacancy", "series": "Oxygen vacancies in whole cells of amorphous In–Ga–Zn oxides, from film to film", "method": "Plane-wave PAW DFT in our DFT code, at the one k-point (¼, ¼, ¼) and at the film's own fixed lattice. r²SCAN found the structures, with the middle of a smooth cutoff at 330 eV in the searches and then at 540 eV. HSE06, DD-PBE0 and HISS are single points at those structures, at 510 eV. DD-PBE0 has 1/ε∞ = 0.276 of exact exchange, by the film's calculated ε∞, and HISS is a double range-separated hybrid. An even number of electrons was relaxed without spin, and then tested for a lower magnetic state in r²SCAN, but not in the hybrids. \"HSE06, relaxed\" has each structure converged again in HSE06. The search alone was at the k-point (½, ½, ½). A site is named by the metals about its O in the perfect film. A vacancy's site is the O's place that is left over when all O are matched to those by the least movement. The vacancy was relaxed at every O, and again with each near O halfway into it. Further starts came from a learned potential, which relaxed nine hard shakes at every O, and annealed the 16 lowest sites for 16 ps at up to 900 K. The neutral vacancy was relaxed at every O and about the lowest ionised forms, with metals drawn together, but had no anneal of its own, which may raise the level. A neutral form counts only if it keeps its electrons, though one that gives them to the conduction band may lie lower. A minimum or a hop wasn't kept if its atoms that move over 0.5 Å (16 or more, for a neutral form) form a chain across the cell, and so join their own images. A glass can relax for good when it's disturbed. So at low or limiting minima the defect was undone and the film relaxed, and any gain of over 0.05 eV was added back there, and at each minimum that is nearer to that film than to the first. That test can miss a gain, so a low site may still owe some of its depth to one. It can also find a gain that a form hadn't taken, which puts that form too high. A vacancy's O was put back in its own place and in other holes, 24 of them for the lowest sites. Hops between those minima were then tried in rounds, the likeliest to carry the flow first, by nudged elastic bands, and each saddle was converged and relaxed down both sides. It gets the lesser of their gains, and lies no lower than either. A converged elastic band also joins its own ends, at its top, and a low one that failed to was run longer, with twice the images. A band can step over a narrow saddle or a gain, or pass through a minimum or a hop that spans the cell, and so may join its ends too low. A minimum's chain across the cell was counted from the first film. But once the search had ended, up to two refused minima of charge +2 were tested further, if they lay over 0.05 eV under the lowest and had no chain as counted from a film that had relaxed for good. Each was kept if it stayed that low after more tests for a gain, and also after allowing for its change against plain vacancies in a cell four times as large. A gain that those tests found was also added back at any kept minimum that is nearer to its film than to every earlier one. The long-range barrier is the top of the lowest way that was found from a site to its own periodic image, over the cell's lowest site, without the zero-point energy. The diffusivity D is that of one defect in equilibrium on the whole periodic network, as the mean of three axes. The search aims at the lowest way in any direction, so D is often that of one channel, which repeats from cell to cell. Rates are from harmonic transition-state theory with quantum modes and no thermal expansion, times Skodje and Truhlar's tunnelling factor for a parabolic barrier. A prefactor is one saddle's rate divided by exp(−barrier/kT), so it includes the zero-point energy, which the barrier leaves out. Every method's rate has r²SCAN's prefactor, in which any other mode within 15 cm⁻¹ of zero counts as 15. The modes are the whole cell's, at the search's settings. A site's share of the time includes its vibrations' free energy, and a rate from the lowest site counts only for that site's share. Only the sites and saddles that matter most were converged at 540 eV, and have their own hybrids and modes. The rest keep the search's energies, moved as those moved on average, though a hybrid can reorder them by a few tenths of an eV. A linear fit of ours, of the hybrids' energies to interatomic distances, then picked any further minima of charge +2 that a hybrid might put under the lowest, and up to three of those were converged too. One was passed over if it lay in another relaxed film, or if its own or a neighbour's undoing showed a gain in r²SCAN, or by that fit one of over half its depth in a hybrid. No value is the fit's. It also picked saddles to converge, where their assumed heights made a hybrid's way across seem too low or too high. A step's free energy is never taken as lower than that of either end. Where unconverged minima more than halved D in that way, the weightiest were converged too. A missed hop would make D too low, and a missed deeper site too high. A real film also has rarer and deeper sites than one cell, and other defects that trap, so fewer defects should move more slowly there. A formation energy has the Fermi level at the same method's conduction edge, with the atoms at rest, counts O from ½O₂ and H from ½H₂, and has Kumagai and Oba's correction for a charge's images, as the mean over the cell's converged structures at that charge. The level is the Fermi level at which the lowest forms that were found at the two charges tie, wherever they lie in the cell. It's counted from that edge, so one in the gap is negative. D is the vacancy's, as the net flow of O that it carries, and not a tracer's. D at the edge is for the Fermi level at the conduction edge, if the ionised vacancy freely becomes the cell's lowest neutral one, which is assumed not to move. That one's hops would raise it, and a lower neutral form would lower it. It leaves out the charge +1, and the change in vibrations between those two. In, Ga and Zn count as bonded to O within 2.65, 2.35 and 2.5 Å, and to H within 2.45, 2.2 and 2.25. A bond to O is broken or made if it passes that by 0.15 Å on both sides.", "film's_making": "The film is modelled by 8 cubic, periodic and stoichiometric cells of 168 atoms, with no surface and no hydrogen of their own. A learned potential cooled each from a melt, at 10 K/ps from 1,900 to 700 K, at no pressure. r²SCAN relaxed the cells to zero pressure, though a cube keeps a shear stress of about 1 GPa, and aged them: it put a vacancy (neutral, and +2) or a proton at each O, or a hydride beside each metal atom, relaxed, undid that and relaxed again, and kept any form that was over 0.04 eV lower with no O–O or metal–metal bond. A wider search can still find lower ones. A sputtered or ALD film isn't made so, and its structure may differ.", "known_errors": "An ionised vacancy's change fills much of so small a cell, so one cell's figures are rough. In six cells of different compositions, r²SCAN's search went on with more starts at every O, about 65% more hops and a longer anneal at 1,000 K. That found a lower way across in three, by 0.10 to 0.32 eV, and moved the barrier by 0.13 eV (root mean square; 9%) and D at 300 °C by 0.9 of a decade. In 12 cells the lowest site and the two weightiest saddles were converged again in a cell eight times as large, in r²SCAN at the lower cutoff and with no new search. The heights of 19 saddles moved by 0.27 eV (root mean square; 19% of the mean barrier), and by up to 0.8, while 5 didn't converge. None of those cells was of lowered density. A minimum that is nearer to several relaxed films than to the first takes the greatest of their gains, which may be too much. At the search's own sites every method takes r²SCAN's gain, which the lowest has in about a third of the cells. Some of a site's depth in a hybrid may be a gain of the film's that r²SCAN lacks. The remaining tests were of single hops in such films. At the full cutoff and with opposite finite differences, 12 hops' r²SCAN prefactors moved by 0.08 of a decade (root mean square; 20%), but the harmonic approximation itself wasn't tested. At the same structures, 31 r²SCAN barriers differed in VASP by 0.05 eV (root mean square; 6%). Against the RPA at the same structures, 36 barriers of defects with H were on average 12% lower in r²SCAN, and 7 to 8% in HSE06 and DD-PBE0, while HISS's scattered by 12%. For 24 of bare vacancies, the root mean square difference was 5% in HSE06 and DD-PBE0, 10% in r²SCAN and 14% in HISS.", "lab_check": "We found no measured barrier or rate that is known to be this defect's, so these values are unchecked. Models of films' anneals and transistors' drift that were built on like calculations have missed their tests against measurements.", "cell": {"name": "cell 2", "atoms": "In24 Ga24 Zn24 O96", "side_Å": 12.93, "film's_density_g/cm³": 5.84, "defects_per_cm³": "5e+20"}, "search": "685 relaxations and 630 tried hops gave 560 minima and 288 saddles that were kept. Of those, 6 sites and 8 tops were converged at 540 eV and kept, which in r²SCAN at 300 °C have 99% of the defect's time and 78% of the resistance. The main ones are given.", "lowest_sites": [{"site": "O 132 (Ga2Zn)", "film's_change": {"furthest_move": "Ga by 0.80 Å", "move_over_0.5_Å": "1 Ga, 1 O and 1 Zn", "bonds_made": "2 Ga–O and 2 Zn–O"}, "over_the_lowest_eV": {"r²SCAN": 0.0, "HSE06": 0.04, "DD-PBE0": 0.07, "HISS": 0.25, "HSE06, relaxed": 0.09}, "share_of_the_defect's_time_in_r²SCAN": {"100 °C": "65%", "400 °C": "55%"}}, {"site": "O 132 (Ga2Zn)", "film's_change": {"furthest_move": "Ga by 0.81 Å", "move_over_0.5_Å": "1 Ga, 1 Zn and 1 O", "bonds_broken": "1 Zn–O", "bonds_made": "1 Ga–O and 2 Zn–O"}, "over_the_lowest_eV": {"r²SCAN": 0.0, "HSE06": 0.0, "DD-PBE0": 0.02, "HISS": 0.14, "HSE06, relaxed": 0.0}, "share_of_the_defect's_time_in_r²SCAN": {"100 °C": "32%", "400 °C": "36%"}}, {"site": "O 159 (GaZn2)", "film's_change": {"furthest_move": "O by 1.51 Å", "move_over_0.5_Å": "6 O, 2 Ga, 4 Zn and 2 In", "bonds_broken": "4 In–O, 1 Ga–O and 3 Zn–O", "bonds_made": "1 In–O, 3 Ga–O and 5 Zn–O"}, "over_the_lowest_eV": {"r²SCAN": 0.13, "HSE06": 0.0, "DD-PBE0": 0.0, "HISS": 0.0, "HSE06, relaxed": 0.06}, "share_of_the_defect's_time_in_r²SCAN": {"100 °C": "0%", "400 °C": "0%"}}], "lowest_way_across_in_r²SCAN": {"steps": 20, "sites": "O 134 (In3Zn), O 159 (GaZn2), O 111 (Ga2Zn), O 101 (InGaZn), O 139 (InGaZn2), O 134 (In3Zn)"}, "limiting_steps": [{"step": "O moves into the vacancy", "top": "a saddle", "sites": ["InGaZn2", "In3Zn"], "O_moves_Å": 1.74, "film's_change": {"furthest_move": "O by 1.74 Å", "move_over_0.5_Å": "2 O", "bonds_broken": "1 Ga–O and 1 Zn–O", "bonds_made": "1 In–O and 1 Zn–O"}, "moving_O's_metals": "Ga at 1.76 Å (4 O), Zn at 1.85 Å (4 O)", "atoms_within_3.5_Å_of_the_moving_O_xyz": "O 0.00 0.00 0.00; Ga -0.87 1.50 0.28; Zn -0.62 -1.69 -0.40; Zn -0.24 0.72 -2.70; O 0.18 2.52 1.43; O -1.14 2.27 -1.45; O 2.62 0.22 -1.44; O 0.79 -2.64 -1.36; O -2.31 -1.86 0.84; O -2.76 1.38 0.54; In -1.22 -1.59 2.63; O -1.96 -1.89 -1.99; Zn 2.08 -1.46 -2.22; Zn 1.77 1.70 2.39", "imaginary_wavenumber_cm⁻¹": 161, "over_the_lowest_site_eV": {"r²SCAN": 1.15, "HSE06": 1.19, "DD-PBE0": 1.24, "HISS": 1.58, "HSE06, relaxed": 1.24}, "prefactor_from_r²SCAN's_lowest_site_THz": {"100 °C": 8.1, "200 °C": 7.5, "300 °C": 7.2, "400 °C": 7.0}, "share_of_the_network's_resistance_in_r²SCAN": {"100 °C": "83%", "400 °C": "63%"}, "sets_the_barrier_in": ["r²SCAN", "HSE06", "HISS", "HSE06, relaxed"]}, {"step": "the film rearranges about the defect", "top": "a saddle", "sites": ["InGaZn"], "O_moves_Å": 1.09, "film's_change": {"furthest_move": "O by 1.09 Å", "move_over_0.5_Å": "2 O, 1 Zn and 1 In", "bonds_broken": "2 In–O, 1 Ga–O and 2 Zn–O", "bonds_made": "1 In–O and 3 Zn–O"}, "moving_O's_metals": "Ga at 1.84 Å (4 O), Zn at 1.93 Å (4 O), Zn at 2.45 Å (5 O), In at 2.47 Å (6 O)", "atoms_within_3.5_Å_of_the_moving_O_xyz": "O 0.00 0.00 0.00; Ga 0.25 0.44 1.76; Zn 0.99 -0.33 -1.62; Zn 0.51 -2.24 0.85; In -1.89 1.56 -0.25; O -1.61 0.53 2.06; O -0.31 2.80 0.36; O -0.61 -0.45 -2.76; O 0.92 -1.13 2.52; O -0.66 -2.87 -0.83; Zn 1.24 2.80 -0.79; O 1.99 1.42 -2.06; O 1.38 1.56 2.69; Ga -1.33 -2.10 -2.40", "imaginary_wavenumber_cm⁻¹": 75, "over_the_lowest_site_eV": {"r²SCAN": 1.12, "HSE06": 1.19, "DD-PBE0": 1.22, "HISS": 1.48, "HSE06, relaxed": 1.25}, "prefactor_from_r²SCAN's_lowest_site_THz": {"100 °C": 1.2, "200 °C": 1.3, "300 °C": 1.4, "400 °C": 1.4}, "share_of_the_network's_resistance_in_r²SCAN": {"100 °C": "1%", "400 °C": "3%"}}, {"step": "one O shifts, by under 1.5 Å", "top": "a saddle", "sites": ["InGaZn2"], "O_moves_Å": 1.0, "film's_change": {"furthest_move": "O by 1.00 Å", "move_over_0.5_Å": "1 O", "bonds_broken": "1 Ga–O", "bonds_made": "1 In–O"}, "moving_O's_metals": "Zn at 1.94 Å (5 O), In at 1.98 Å (5 O)", "atoms_within_3.5_Å_of_the_moving_O_xyz": "O 0.00 0.00 0.00; Zn -1.35 0.25 1.38; In 0.48 -1.93 -0.02; Ga 1.51 0.42 2.33; O 1.31 -1.39 2.10; O -2.69 -1.19 0.09; O -1.30 1.04 -2.47; O -0.15 1.29 2.72; O 1.71 2.05 -1.53; In -2.16 -0.85 -2.04; Ga 0.58 1.26 -2.77; O -0.65 -2.28 -2.08; O -2.75 1.51 0.88; O 2.72 1.39 1.33; Zn 3.19 1.23 -0.53", "imaginary_wavenumber_cm⁻¹": 63, "over_the_lowest_site_eV": {"r²SCAN": 0.84, "HSE06": 0.92, "DD-PBE0": 0.97, "HISS": 1.29, "HSE06, relaxed": 0.98}, "prefactor_from_r²SCAN's_lowest_site_THz": {"100 °C": 2.6, "200 °C": 2.4, "300 °C": 2.4, "400 °C": 2.3}, "share_of_the_network's_resistance_in_r²SCAN": {"100 °C": "0%", "400 °C": "3%"}}, {"step": "O moves into the vacancy", "top": "a saddle", "sites": ["InGaZn", "Ga2Zn"], "O_moves_Å": 1.6, "film's_change": {"furthest_move": "O by 1.60 Å", "move_over_0.5_Å": "2 O and 1 Ga", "bonds_broken": "1 In–O, 1 Ga–O and 1 Zn–O", "bonds_made": "3 In–O, 1 Ga–O and 1 Zn–O"}, "moving_O's_metals": "Ga at 1.87 Å (4 O), Zn at 1.90 Å (4 O), Ga at 2.33 Å (5 O)", "atoms_within_3.5_Å_of_the_moving_O_xyz": "O 0.00 0.00 0.00; Ga -1.32 0.98 -0.89; Zn -0.53 -1.02 1.51; Ga -0.19 -1.63 -1.64; O -1.88 -0.65 -1.68; In 0.81 1.85 1.87; O 2.47 0.25 1.74; O -0.63 2.31 -1.89; O -2.88 1.05 0.10; O -0.03 -3.06 -0.50; Zn 2.42 -1.54 1.20; O -0.42 0.50 3.05; O 1.45 -1.28 -2.59; O 1.94 2.63 0.31; O 0.74 -2.02 2.60; O -2.00 -2.24 1.56; In -3.16 -1.25 0.11", "imaginary_wavenumber_cm⁻¹": 152, "over_the_lowest_site_eV": {"r²SCAN": 1.0, "HSE06": 1.19, "DD-PBE0": 1.25, "HISS": 1.52, "HSE06, relaxed": 1.23}, "prefactor_from_r²SCAN's_lowest_site_THz": {"100 °C": 28.0, "200 °C": 27.0, "300 °C": 27.0, "400 °C": 27.0}, "share_of_the_network's_resistance_in_r²SCAN": {"100 °C": "0%", "400 °C": "1%"}, "sets_the_barrier_in": ["DD-PBE0"]}], "long-range_barrier_eV": {"r²SCAN": 1.15, "HSE06": 1.19, "DD-PBE0": 1.25, "HISS": 1.58, "HSE06, relaxed": 1.24}, "its_range_across_methods": {"eV": 0.44, "percent_of_their_mean": 34}, "that_barrier_plus_the_lowest_site's_formation_energy_eV": {"r²SCAN": 3.07, "HSE06": 3.42, "DD-PBE0": 4.3, "HISS": 4.7, "HSE06, relaxed": 3.47}, "plainly_relaxed_vacancies_over_the_lowest_site_in_r²SCAN_eV": {"least": 0.0, "median": 1.79}, "level_(+2/0)_between_the_lowest_forms,_from_the_conduction_edge_eV": {"r²SCAN": 0.5, "HSE06": 0.25, "DD-PBE0": -0.13, "HISS": 0.01, "HSE06, relaxed": 0.24}, "diffusivity": {"100 °C": {"log10_of_D_in_cm²/s": {"r²SCAN": -16.8, "HSE06": -17.4, "DD-PBE0": -17.7, "HISS": -21.2, "HSE06, relaxed": -17.9}, "range_in_decades": 4.3, "log10_of_D_at_the_edge": {"r²SCAN": -16.8, "HSE06": -17.4, "DD-PBE0": -20.1, "HISS": -21.3, "HSE06, relaxed": -17.9}}, "200 °C": {"log10_of_D_in_cm²/s": {"r²SCAN": -13.6, "HSE06": -14.1, "DD-PBE0": -14.4, "HISS": -16.9, "HSE06, relaxed": -14.5}, "range_in_decades": 3.3, "log10_of_D_at_the_edge": {"r²SCAN": -13.6, "HSE06": -14.1, "DD-PBE0": -16.0, "HISS": -17.0, "HSE06, relaxed": -14.5}}, "300 °C": {"log10_of_D_in_cm²/s": {"r²SCAN": -11.6, "HSE06": -12.0, "DD-PBE0": -12.2, "HISS": -14.2, "HSE06, relaxed": -12.3}, "range_in_decades": 2.6, "log10_of_D_at_the_edge": {"r²SCAN": -11.6, "HSE06": -12.0, "HSE06, relaxed": -12.3}}, "400 °C": {"log10_of_D_in_cm²/s": {"r²SCAN": -10.2, "HSE06": -10.6, "DD-PBE0": -10.7, "HISS": -12.4, "HSE06, relaxed": -10.7}, "range_in_decades": 2.2, "log10_of_D_at_the_edge": {"r²SCAN": -10.2, "HSE06": -10.6, "DD-PBE0": -11.6, "HISS": -12.5, "HSE06, relaxed": -10.7}}}, "Arrhenius_fit_of_D": {"activation_energy_eV": {"r²SCAN": 1.11, "HSE06": 1.13, "DD-PBE0": 1.16, "HISS": 1.46, "HSE06, relaxed": 1.19}, "log10_of_D0_in_cm²/s": {"r²SCAN": -1.9, "HSE06": -2.1, "DD-PBE0": -2.0, "HISS": -1.4, "HSE06, relaxed": -1.9}}, "notes": ["The defect was undone at 59 minima of charge +2, and gains of up to 0.48 eV were added back at 17 of all 560.", "In the search's r²SCAN a refused minimum lay 0.26 eV (22% of the long-range barrier) under the lowest site, in a film that had relaxed for good, with the gain that was then known added back. It wasn't kept, as its own or a neighbouring minimum's test found a still lower film, though it may not have taken all that gain.", "At 540 eV, 1 of the search's low minima became the same structure as another, which is counted once."], "run_times": ["rough r²SCAN relaxations of a search, in our DFT code, 19 runs (168 atoms): 50 to 1,972 s each on 4 vCPUs (AMD EPYC, Intel Xeon).", "rough r²SCAN searches for saddles, from guesses or nudged elastic bands, with their descents, in our DFT code, 178 runs (167 atoms): 34 to 139 s each on one H200.", "rough r²SCAN searches for saddles, from guesses or nudged elastic bands, with their descents, in our DFT code (167 atoms): 1,666 s on 4 vCPUs (AMD EPYC).", "rough r²SCAN searches for saddles, from guesses or nudged elastic bands, with their descents, in our DFT code, 31 runs (167 atoms): 45 to 132 s each on one H100.", "rough r²SCAN relaxations of a search, in our DFT code, 167 runs (168 atoms): 8 to 40 s each on one H200.", "rough r²SCAN relaxations of a search, in our DFT code, 31 runs (168 atoms): 9 to 31 s each on one H100.", "rough r²SCAN nudged elastic bands with twice the images, and their saddles and descents, in our DFT code, 5 runs (167 atoms): 56 to 66 s each on one H200.", "rough r²SCAN nudged elastic bands with twice the images, and their saddles and descents, in our DFT code (167 atoms): 118 s on one H100.", "rough r²SCAN relaxations of a search, in our DFT code, 53 runs (168 atoms): 50 to 726 s each on 8 vCPUs (AMD EPYC, Intel Xeon).", "r²SCAN relaxation and single point, in our DFT code, 7 runs (167 atoms): 12 to 15 s each on one H200.", "single points in HSE06, DD-PBE0, HISS, with the search for lower states, in our DFT code, 15 runs (167 atoms): 37 to 58 s each on one H200.", "HSE06 relaxation and single point, in our DFT code, 7 runs (167 atoms): 20 to 27 s each on one H200.", "the whole cell's rough r²SCAN force constants, by finite differences, in our DFT code, 15 runs (167 atoms): 113 to 156 s each on one H200.", "r²SCAN saddle search and single point, in our DFT code, 8 runs (167 atoms): 13 to 18 s each on one H200.", "HSE06 saddle search and single point, in our DFT code, 8 runs (167 atoms): 26 to 38 s each on one H200.", "the molecule O₂ in each method, in our DFT code (2 atoms): 231 s on 8 vCPUs (AMD EPYC)."]}